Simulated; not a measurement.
{"series": "Adsorption of the hydrogen halides on bare β-Si₃N₄(10-10)", "what_changes": "the halogen", "about": "These values are gathered from the members' own records, and the series may have further members that aren't given here. A pair of members is compared in the methods that have both. The methods disagree on it if two put it in opposite orders, each by more than any stated margin, and it's otherwise too close to tell if one is within that margin. Signs are counted likewise. A percentage is null where the mean size is within the margin. Agreement between methods doesn't show that they're right.", "quantities": [{"quantity": "adsorption energy, in eV", "methods_and_checks": ["Plane-wave PAW DFT, with one adsorbate in a periodic slab's cell. A learned potential proposed the poses, r²SCAN+rVV10 relaxed the best, and the other functionals took its lowest structure, which they relaxed again on metals and left as it was elsewhere, so another form may be lower in them. Each value is for the lowest structure found in which the adsorbate stays whole, counted from the clean slab and the free adsorbate, and is negative for binding. A member that reacted in every start, or in effect in its lowest structure, is missing. Reactions weren't searched for and no barrier was calculated, so a member with no remark on a lower product may be only metastable too. Members can also differ in their cell, as each one's coverage shows, and unlike surfaces in their slab's thickness and in how fully they're ended."], "members": [{"member": "HF", "note": "0.8 per nm²; F bonded to the surface's Si at 1.99 Å; the search also met a lower product of a reaction, at -4.78 eV in r²SCAN+rVV10; its class is unchecked against measurements", "r²SCAN+rVV10": -0.71, "rev-vdW-DF2": -0.58, "RPBE-D3": -0.48, "HSE06-D3": -0.63, "ωB97M-V": -0.7}, {"member": "HCl", "note": "0.8 per nm²; Cl bonded to the surface's Si at 2.48 Å; the search also met a lower product of a reaction, at -4.26 eV in r²SCAN+rVV10; its class is unchecked against measurements", "r²SCAN+rVV10": -0.66, "rev-vdW-DF2": -0.6, "RPBE-D3": -0.57, "HSE06-D3": -0.69, "ωB97M-V": -0.65}, {"member": "HBr", "note": "0.8 per nm²; Br bonded to the surface's Si at 2.63 Å; the search also met a lower product of a reaction, at -4.21 eV in r²SCAN+rVV10; its class is unchecked against measurements", "r²SCAN+rVV10": -0.7, "rev-vdW-DF2": -0.66, "RPBE-D3": -0.65, "HSE06-D3": -0.77, "ωB97M-V": -0.69}], "agreement": {"margin": 0.05, "all methods": {"on_each_member's_sign": {"agree": 3, "disagree": 0}, "on_each_pair's_order": {"agree": 0, "disagree": 0, "too_close_to_tell": 3}}, "rev-vdW-DF2 against r²SCAN+rVV10": {"on_each_member's_sign": {"agree": 3, "disagree": 0}, "on_each_pair's_order": {"agree": 0, "disagree": 0, "too_close_to_tell": 3}, "mean_difference": 0.0767, "mean_absolute_difference_as_percent_of_the_mean_size": 11.1, "mean_absolute_difference_in_changes_between_members_as_percent_of_their_mean_size": null}, "RPBE-D3 against r²SCAN+rVV10": {"on_each_member's_sign": {"agree": 3, "disagree": 0}, "on_each_pair's_order": {"agree": 0, "disagree": 0, "too_close_to_tell": 3}, "mean_difference": 0.123, "mean_absolute_difference_as_percent_of_the_mean_size": 17.9, "mean_absolute_difference_in_changes_between_members_as_percent_of_their_mean_size": null}, "HSE06-D3 against r²SCAN+rVV10": {"on_each_member's_sign": {"agree": 3, "disagree": 0}, "on_each_pair's_order": {"agree": 0, "disagree": 0, "too_close_to_tell": 3}, "mean_difference": -0.00667, "mean_absolute_difference_as_percent_of_the_mean_size": 8.7, "mean_absolute_difference_in_changes_between_members_as_percent_of_their_mean_size": null}, "ωB97M-V against r²SCAN+rVV10": {"on_each_member's_sign": {"agree": 3, "disagree": 0}, "on_each_pair's_order": {"agree": 0, "disagree": 0, "too_close_to_tell": 3}, "mean_difference": 0.01, "mean_absolute_difference_as_percent_of_the_mean_size": 1.4, "mean_absolute_difference_in_changes_between_members_as_percent_of_their_mean_size": null}}}]}